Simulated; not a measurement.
{"series": "Adsorption of Hacac on NHx-ended nitrides, beyond DFT", "what_changes": "the nitride", "about": "These values are gathered from the members' own records, and the series may have further members that aren't given here. A pair of members is compared in the methods that have both. The methods disagree on it if two put it in opposite orders, each by more than any stated margin, and it's otherwise too close to tell if one is within that margin. Signs are counted likewise. A percentage is null where the mean size is within the margin. Agreement between methods doesn't show that they're right.", "quantities": [{"quantity": "adsorption energy, in eV", "methods_and_checks": ["Plane-wave PAW DFT, with one adsorbate in a periodic slab's cell. A learned potential proposed the poses, r²SCAN+rVV10 relaxed the best, and the other functionals took its lowest structure, which they relaxed again on metals and left as it was elsewhere, so another form may be lower in them. Each value is for the lowest structure found in which the adsorbate stays whole, counted from the clean slab and the free adsorbate, and is negative for binding. A member that reacted in every start, or in effect in its lowest structure, is missing. Reactions weren't searched for and no barrier was calculated, so a member with no remark on a lower product may be only metastable too. Members can also differ in their cell, as each one's coverage shows, and unlike surfaces in their slab's thickness and in how fully they're ended. The methods beyond DFT are single points on r²SCAN+rVV10's structures. The RPA takes the whole slab and PBEsol's orbitals, and rSE adds renormalised single excitations. A CCSD(T)-corrected value is RPA+rSE's on the slab, or failing that r²SCAN+rVV10's, plus CCSD(T)'s difference from it on a capped cluster."], "members": [{"member": "β-Si₃N₄(0001) with 6.0 NH₂ and 6.0 NH per nm²", "note": "0.7 per nm²; no bond to the surface; the search also met a lower product of a reaction, at -0.57 eV in r²SCAN+rVV10; in r²SCAN+rVV10 its class is unchecked against measurements; in CCSD(T) its class is unchecked against measurements", "CCSD(T)-corrected": -0.47, "RPA+rSE": -0.49, "RPA": -0.39, "r²SCAN+rVV10": -0.54, "rev-vdW-DF2": -0.46, "RPBE-D3": -0.54, "HSE06-D3": -0.54, "ωB97M-V": -0.57}, {"member": "TiN(111), with a full layer of NH in the places of the next N", "note": "1.1 per nm²; no bond to the surface; in r²SCAN+rVV10 its class is unchecked against measurements; in RPA its class is unchecked against measurements", "RPA": -0.45, "r²SCAN+rVV10": -0.63, "rev-vdW-DF2": -0.53, "vdW-DF2": -0.54}], "agreement": {"margin": 0.05, "all methods": {"on_each_member's_sign": {"agree": 2, "disagree": 0}, "on_each_pair's_order": {"agree": 1, "disagree": 0}}, "r²SCAN+rVV10 against RPA": {"on_each_member's_sign": {"agree": 2, "disagree": 0}, "on_each_pair's_order": {"agree": 1, "disagree": 0}, "mean_difference": -0.165, "mean_absolute_difference_as_percent_of_the_mean_size": 39.3, "mean_absolute_difference_in_changes_between_members_as_percent_of_their_mean_size": 50.0}, "rev-vdW-DF2 against RPA": {"on_each_member's_sign": {"agree": 2, "disagree": 0}, "on_each_pair's_order": {"agree": 1, "disagree": 0}, "mean_difference": -0.075, "mean_absolute_difference_as_percent_of_the_mean_size": 17.9, "mean_absolute_difference_in_changes_between_members_as_percent_of_their_mean_size": 16.7}}}]}